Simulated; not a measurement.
{"property": "segregation of a dopant, solute or vacancy to a planar fault", "host": "InN", "host_structure": "wurtzite", "fault": "I1 stacking fault on (0 0 0 1)", "guest": "a vacancy of N, at a charge of +1", "series": ["Guests on sites of N at the I1 stacking fault on (0 0 0 1) in wurtzite InN"], "definition": "A segregation energy is that of the cell with the guest at a site, less that with it at the reference, 12.5 Å from the fault's middle. A negative one means that the fault binds the guest. The cell has a uniform background of opposite charge, and no free carriers. The record is for this charge alone, which needn't be the stable one. The fault is polar: in r²SCAN an electron's potential energy steps by −0.099 eV across it, as the height rises towards the cation face. So a positive guest lies 0.099 eV higher anywhere above the fault, until free carriers screen the step. Its energies are shifted to count from the crystal on the other side, with the repeated cell's own field taken out. Every method takes r²SCAN's step, so they agree more than they otherwise would.", "method": "r²SCAN, with plane waves and PAW, in a fixed periodic cell of 216 sites, in which the faults lie 26 Å apart and the guest 12.3 Å from its images. The learned potential PET-MAD, which knows no charge, relaxed 18 starts, with the guest or its neighbours pushed off each site. r²SCAN relaxed every atom, from each ideal site, shaken and without symmetry. The plane waves faded out smoothly about a cutoff of 510 eV, with Gaussian smearing of 0.01 eV, and energies are taken to zero width. The k-mesh was 2×2×1, shifted off Γ. The DFT code's search for lower electronic states ran on each final structure, and included magnetic ones. HSE06 and PBEsol repeated the main sites as single points on r²SCAN's structures, at 480 and 480 eV. The structures were scaled by 0.998 for PBEsol, which brings the pure host to that functional's own volume. There is no spin–orbit coupling, and no vibration or temperature. Neighbours are listed out to 2.64 Å, or to 1.22 times the nearest one's distance if that is more.", "known_errors": "No segregation energy has been checked against a measurement. Wider or longer cells moved ten guests' energies by 0.003 eV (3%) on average, and at most by 0.019. A search with about three times the starts, and harder shakes, changed one of 32 cases drawn at random by over 0.01 eV: an interstitial H, by 0.08. None of those guests had a lone pair.", "segregation_energy_on_the_site_nearest_the_fault's_middle_eV": {"r2SCAN": 0.047, "HSE06": 0.043, "PBEsol": 0.053}, "agreement": "The methods agree on the sign. They span 0.01, or 21% of their mean size.", "lowest_site_near_the_fault": {"height_ang": -4.65, "segregation_energy_eV": {"r2SCAN": 0.0, "HSE06": -0.005, "PBEsol": 0.004}}, "sites": [{"height_ang": 1.09, "segregation_energy_eV": {"r2SCAN": 0.047, "HSE06": 0.043, "PBEsol": 0.053}, "r2SCAN": {"without_the_guest": {"stacking": "cubic", "neighbours_ang": "3 In at 2.164, 1 In at 2.176", "bader_charge_e": -1.54}, "neighbours_ang": "3 In at 2.143, 1 In at 2.219", "gap_on_a_mesh_that_misses_the_band_edges_eV": 1.07}}, {"height_ang": -1.78, "segregation_energy_eV": {"r2SCAN": 0.007, "HSE06": -0.002, "PBEsol": 0.012}, "r2SCAN": {"without_the_guest": {"stacking": "hexagonal", "neighbours_ang": "3 In at 2.163, 1 In at 2.169", "bader_charge_e": -1.54}, "neighbours_ang": "3 In at 2.148, 1 In at 2.184", "gap_on_a_mesh_that_misses_the_band_edges_eV": 1.07}}, {"height_ang": 3.95, "segregation_energy_eV": {"r2SCAN": 0.096}, "r2SCAN": {"without_the_guest": {"stacking": "hexagonal", "neighbours_ang": "3 In at 2.162, 1 In at 2.170", "bader_charge_e": -1.55}, "neighbours_ang": "3 In at 2.142, 1 In at 2.172", "gap_on_a_mesh_that_misses_the_band_edges_eV": 1.05}}, {"height_ang": -4.65, "segregation_energy_eV": {"r2SCAN": 0.0, "HSE06": -0.005, "PBEsol": 0.004}, "r2SCAN": {"without_the_guest": {"stacking": "hexagonal", "neighbours_ang": "3 In at 2.162, 1 In at 2.170", "bader_charge_e": -1.55}, "neighbours_ang": "3 In at 2.142, 1 In at 2.182", "gap_on_a_mesh_that_misses_the_band_edges_eV": 1.07}}, {"height_ang": -10.37, "segregation_energy_eV": {"r2SCAN": 0.0}, "r2SCAN": {"without_the_guest": {"stacking": "hexagonal", "neighbours_ang": "3 In at 2.162, 1 In at 2.170", "bader_charge_e": -1.55}, "neighbours_ang": "3 In at 2.141, 1 In at 2.183", "gap_on_a_mesh_that_misses_the_band_edges_eV": 1.07}}, {"height_ang": 12.54, "role": "the reference", "stands_at_eV": 0.099, "r2SCAN": {"without_the_guest": {"stacking": "hexagonal", "neighbours_ang": "3 In at 2.162, 1 In at 2.170", "bader_charge_e": -1.55}, "neighbours_ang": "3 In at 2.140, 1 In at 2.183", "gap_on_a_mesh_that_misses_the_band_edges_eV": 1.05}}], "clean_fault_r2SCAN": {"energy_mJ_per_m2": 40.8, "expansion_along_the_normal_ang": 0.02, "volume_for_each_site_ang3": 15.6}, "perfect_crystal_r2SCAN": {"space_group": "P6_3mc (186)", "unstrained_cell_to_which_the_indices_refer": {"a_ang": 3.548, "b_ang": 3.548, "c_ang": 5.722, "alpha": 90.0, "beta": 90.0, "gamma": 120.0}, "bulk_modulus_at_fixed_shape_and_sites_GPa": 140, "unstrained_gap_eV": 0.08}, "structures_r2SCAN": {"about": "The atoms are those nearest the guest, in Å from it, with z along the fault's normal.", "cell_ang": [[10.643, -6.145, 0.0], [0.0, 12.289, 0.0], [-1.774, 1.024, 25.769]], "at_a_height_of_1.09_ang": ["In 0.000 -2.028 0.694", "In 1.756 1.014 0.694", "In -1.756 1.014 0.694", "In 0.000 0.000 -2.219", "N 0.000 -2.033 2.846", "N 1.761 1.017 2.845", "N -1.761 1.016 2.846", "N -1.767 -1.020 -2.858", "N 0.000 2.041 -2.858", "N 1.768 -1.020 -2.859", "N 1.762 3.051 -0.006", "N 3.523 0.001 -0.006", "N -1.761 -3.052 -0.006", "N 1.761 -3.052 -0.006", "N -3.523 0.001 -0.006", "N -1.762 3.051 -0.006", "In 0.000 0.000 3.589"], "at_the_reference": ["In 0.000 -2.029 0.683", "In 1.757 1.014 0.682", "In -1.757 1.015 0.683", "In 0.000 0.000 -2.183", "N -1.760 1.016 2.836", "N 1.760 1.016 2.836", "N 0.000 -2.032 2.836", "N 0.000 -2.037 -2.844", "N 1.764 1.019 -2.844", "N -1.765 1.019 -2.844", "N 1.761 3.052 -0.007", "N 3.523 -0.001 -0.007", "N -1.762 -3.051 -0.007", "N 1.762 -3.051 -0.007", "N -3.523 -0.001 -0.007", "N -1.761 3.052 -0.007", "In 0.000 0.000 3.581"]}, "run_times": ["r²SCAN relaxation of the perfect crystal, in the DFT code (4 atoms): 14 s on 8 vCPUs (AMD EPYC).", "r²SCAN relaxation of a fault, with single points of it and of the perfect crystal, in the DFT code, 2 runs (18 to 34 atoms): 140 to 239 s each on 16 vCPUs (AMD EPYC, Intel Xeon).", "a search of a guest's sites and forms on the learned potential PET-MAD (216 atoms): 70 s on 16 vCPUs (AMD EPYC).", "r²SCAN runs of the wide cell without a guest, in the DFT code, 2 runs (216 atoms): 62 to 761 s each on 16 vCPUs (Intel Xeon).", "r²SCAN relaxation and single point of a guest at one site, in the DFT code, 6 runs (215 atoms): 380 to 1,533 s each on 16 vCPUs (AMD EPYC, Intel Xeon).", "HSE06 single points on r²SCAN's structures, in the DFT code (215 atoms): 113 s on one H100.", "PBEsol search for the perfect crystal's volume, in the DFT code (4 atoms): 5 s on 8 vCPUs (AMD EPYC).", "PBEsol single points on r²SCAN's structures, in the DFT code, 4 runs (215 atoms): 294 to 500 s each on 16 vCPUs (AMD EPYC, Intel Xeon)."]}